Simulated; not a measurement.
{"material": "amorphous Si₆₅Al₃₀Sr₅ oxide", "family": "silicate, aluminate and oxynitride glasses", "design": {"Al": 30, "Mg": 0, "Sr": 5, "La": 0, "Y": 0, "Sc": 0, "Ta": 0, "Ti": 0, "nitrogen": 0}, "nominal_atomic_percent": {"Si": 23.21, "Al": 10.71, "Sr": 1.79, "O": 64.29}, "method": "One small cell of this glass, which a learned potential quenched from the melt. r²SCAN in the DFT code relaxed the atoms without spin, in a cell whose volume the potential had set, and HSE06 was run on the result. A gap lies between a cell's highest filled and lowest empty levels at Γ, so tail and defect states count. The formation energy is from the elements' crystals and O₂ and N₂ molecules, with no correction. The quench is many orders of magnitude faster than any real melt's, and the glass has no hydrogen or pores, so a deposited film may be denser or lighter. This composition may crystallise or unmix when it is really melted.", "check_against_measurements": "None of these values has been checked against measurements.", "atoms_in_the_cell": {"Al": 8, "O": 51, "Si": 19, "Sr": 1}, "shows_crystalline_order": false, "formation_energy_ev_per_atom": -2.975, "r2scan_gap_ev": 5.255, "hse06_gap_ev": 6.355, "relaxation": {"converged": true, "steps": 12, "energy_change_ev": -0.165, "largest_force_left_ev_per_angstrom": 0.031}, "structure_from_the_learned_potential": {"cubic_cell_side_angstrom": 10.437, "positions_angstrom": {"Al": [[3.343, 7.247, 6.565], [1.653, 8.979, 4.698], [6.668, 10.189, 3.661], [0.423, 7.485, 7.177], [1.788, 9.694, 7.151], [1.856, 5.327, 0.758], [5.231, 3.265, 10.135], [6.377, 2.482, 2.062]], "O": [[0.777, 1.721, 2.15], [8.199, 4.283, 5.126], [5.798, 6.843, 0.944], [7.443, 8.439, 7.021], [4.288, 6.414, 5.407], [9.005, 5.784, 3.177], [6.044, 1.208, 3.087], [4.785, 3.224, 1.492], [3.136, 2.039, 3.221], [0.304, 5.907, 1.275], [8.219, 10.266, 0.562], [8.151, 5.669, 0.698], [2.993, 9.903, 8.969], [8.407, 10.007, 3.278], [2.139, 4.98, 9.535], [5.15, 9.105, 10.196], [0.475, 8.862, 6.04], [2.984, 6.44, 1.434], [1.547, 0.075, 3.998], [7.538, 0.603, 6.425], [3.959, 4.486, 3.744], [1.134, 2.604, 4.836], [9.394, 6.811, 7.661], [5.614, 4.099, 5.75], [8.302, 1.104, 8.77], [7.121, 5.761, 7.007], [1.671, 0.902, 6.881], [6.57, 9.015, 2.09], [1.718, 6.518, 6.504], [0.977, 8.68, 8.516], [1.376, 2.615, 10.041], [2.932, 8.913, 6.001], [9.062, 7.965, 1.586], [4.089, 8.636, 2.14], [6.068, 4.711, 9.829], [9.78, 2.118, 6.747], [7.2, 7.084, 9.203], [7.488, 3.652, 2.619], [5.407, 9.97, 7.707], [6.014, 9.487, 5.077], [6.67, 2.074, 0.274], [7.451, 3.103, 7.373], [1.658, 3.361, 7.462], [9.356, 2.158, 0.453], [1.846, 7.811, 3.398], [0.68, 0.236, 10.28], [3.842, 2.957, 9.163], [6.368, 5.707, 3.845], [2.193, 4.058, 1.947], [4.093, 7.674, 8.1], [1.865, 8.65, 0.746]], "Si": [[7.116, 4.3, 6.363], [9.261, 6.341, 1.632], [3.537, 3.451, 2.556], [7.818, 7.036, 7.71], [5.357, 8.36, 1.183], [4.472, 9.101, 8.715], [2.301, 3.476, 8.992], [6.774, 6.032, 10.354], [0.479, 1.701, 0.555], [8.311, 1.721, 7.287], [1.615, 9.456, 9.839], [5.057, 5.224, 4.704], [7.749, 4.831, 3.652], [2.649, 7.892, 1.968], [6.566, 9.715, 6.558], [8.108, 1.299, 10.337], [0.945, 2.252, 6.484], [1.605, 1.578, 3.557], [8.23, 9.303, 1.859]], "Sr": [[1.318, 5.342, 4.155]]}}, "structure_relaxed_by_dft": {"cubic_cell_side_angstrom": 10.437, "positions_angstrom": {"Al": [[3.343, 7.249, 6.61], [1.635, 9.002, 4.767], [6.726, 10.159, 3.65], [0.397, 7.502, 7.254], [1.808, 9.696, 7.208], [1.832, 5.29, 0.793], [5.223, 3.242, 10.097], [6.383, 2.471, 2.044]], "O": [[0.775, 1.721, 2.197], [8.161, 4.381, 5.067], [5.747, 6.792, 0.91], [7.522, 8.514, 7.026], [4.062, 6.308, 5.332], [8.88, 5.892, 3.076], [6.113, 1.164, 3.034], [4.786, 3.18, 1.454], [3.159, 1.975, 3.206], [0.261, 5.89, 1.194], [8.145, 10.261, 0.501], [8.12, 5.639, 0.587], [3.012, 9.87, 8.947], [8.448, 9.955, 3.211], [2.199, 4.971, 9.572], [5.124, 9.09, 10.227], [0.47, 8.877, 6.115], [2.918, 6.351, 1.634], [1.53, 0.088, 4.056], [7.525, 0.679, 6.393], [3.999, 4.387, 3.701], [1.202, 2.605, 4.875], [9.374, 6.792, 7.726], [5.609, 4.141, 5.745], [8.311, 1.18, 8.74], [7.077, 5.857, 6.947], [1.662, 0.906, 6.95], [6.578, 8.962, 2.078], [1.713, 6.538, 6.619], [0.98, 8.685, 8.573], [1.353, 2.614, 10.047], [2.94, 8.912, 6.049], [9.056, 7.967, 1.424], [4.105, 8.569, 2.197], [6.013, 4.707, 9.748], [9.793, 2.145, 6.72], [7.116, 7.119, 9.173], [7.381, 3.725, 2.606], [5.453, 9.971, 7.728], [6.057, 9.494, 5.084], [6.692, 2.108, 0.247], [7.487, 3.191, 7.33], [1.655, 3.388, 7.477], [9.368, 2.107, 0.492], [1.829, 7.849, 3.454], [0.752, 0.205, 10.384], [3.825, 2.904, 9.15], [6.294, 5.786, 3.848], [2.189, 3.974, 1.917], [4.177, 7.651, 8.097], [1.953, 8.562, 0.744]], "Si": [[7.114, 4.384, 6.32], [9.221, 6.34, 1.529], [3.538, 3.376, 2.508], [7.804, 7.084, 7.711], [5.349, 8.319, 1.198], [4.516, 9.089, 8.722], [2.3, 3.468, 9.009], [6.724, 6.018, 10.294], [0.502, 1.69, 0.601], [8.313, 1.795, 7.253], [1.663, 9.424, 9.88], [5.016, 5.211, 4.673], [7.68, 4.925, 3.6], [2.654, 7.851, 2.041], [6.604, 9.761, 6.561], [8.111, 1.312, 10.31], [0.968, 2.252, 6.512], [1.625, 1.576, 3.588], [8.219, 9.283, 1.785]], "Sr": [[1.675, 5.402, 4.326]]}}, "run_times": ["a learned potential's quench at 7 K/ps in LAMMPS, 4 melts to a run, 4 runs (398 to 403 atoms): 4,195 to 5,636 s each on 4 vCPUs (AMD EPYC).", "a learned potential's quench of 6 small cells in LAMMPS (78 atoms): 457 s on 4 vCPUs (AMD EPYC).", "r²SCAN relaxation, 6 runs (78 to 81 atoms): 29 to 48 s each on 16 vCPUs (AMD EPYC, Intel Xeon).", "r²SCAN single point, 6 runs (78 to 81 atoms): 6 to 12 s each on 16 vCPUs (AMD EPYC).", "HSE06 single point, 6 runs (78 to 81 atoms): 12 to 30 s each on 16 vCPUs (AMD EPYC, Intel Xeon)."]}